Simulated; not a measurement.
{"formula": "Hf3Zr2Ge4", "space_group": "P2_1/c", "property": "orbital make-up of the electronic states", "method": {"name": "r²SCAN, with Löwdin's projections of the states", "program": "our DFT code", "known_error": "In our tests on 61 crystals, our DFT code and VASP agreed within 0.05 eV on a centre and 1 point on a share nine times in ten, but another choice of orbitals often changes a share by 10 to 60% of itself, and typically moves a centre by 0.1 eV, or by 0.3 for an early metal's d and 0.7 for a metal's p."}, "notes": ["Our DFT code projects the states on free atoms' orbitals, made orthogonal by Löwdin's method, and our own script averages over energy, so counts and shares are approximate.", "A shell's centre is the mean energy of the middle 80% of its filled states, over all its element's atoms, and its marks are the means around their 10% and 90% points. Its count includes its share of the bonds, so a formally empty shell has one too.", "Energies are from the Fermi level, and states are counted down to −17 eV. A shell may have gaps between its marks, so its centre is a mean and needn't be a level. Weight in a distant band can pull a mark far out, and the centre too.", "Densities of states are of both spins, and are converged to about 5%, except beside narrow peaks and in dips. Those at the Fermi level are averaged over about 0.1 eV, so beside a steep edge they take in its tail.", "The rest of the states lies in shells that aren't named, such as most elements' outer s, or in no orbital, as between the atoms. Most metals' empty p shells aren't projected on, so their neighbours' counts and shares take in part of that weight.", "These states are calculated without spin–orbit coupling, which would split Hf 5d."], "structure": {"cell": {"a": 7.19, "b": 7.182, "c": 6.98, "beta": 109.93}, "sites": [["Hf", "2a", 0, 0, 0], ["Hf", "4e", 0.2523, 0.1759, 0.7562], ["Zr", "4e", 0.3117, 0.6724, 0.9414], ["Ge", "4e", 0.0156, 0.6326, 0.1359], ["Ge", "4e", 0.42, 0.0313, 0.1553]], "relaxed_in": "r²SCAN", "starting_structure": "a guess, made by putting other elements into another crystal's structure, and relaxing or resizing it with learned potentials"}, "values": {"filled_shells": {"Hf 5d": {"electrons_per_atom": 3.2, "centre_eV": -2.27, "lower_mark_eV": -7.0, "upper_mark_eV": -0.4}, "Zr 4d": {"electrons_per_atom": 3.1, "centre_eV": -1.94, "lower_mark_eV": -5.9, "upper_mark_eV": -0.3}, "Ge 4s": {"electrons_per_atom": 1.3, "centre_eV": -9.17, "lower_mark_eV": -10.7, "upper_mark_eV": -6.2}, "Ge 4p": {"electrons_per_atom": 3.0, "centre_eV": -3.13, "lower_mark_eV": -5.7, "upper_mark_eV": -1.5}}, "states_at_the_fermi_level_per_eV_per_atom": 0.55, "mean_states_per_eV_per_atom_in_ranges_from_the_fermi_level": {"−1.5 to 0 eV": 0.6, "−0.3 to 0 eV": 0.56, "0 to 0.3 eV": 0.43, "0 to 1.5 eV": 0.36}, "shares_at_the_fermi_level_percent": {"Hf 5d": 50, "Zr 4d": 34, "Ge 4p": 9, "Ge 4s": 1, "the rest": 6}, "states_at_the_fermi_level_per_eV_per_atom_of_its_element": {"Hf 5d": 0.83, "Zr 4d": 0.83, "Ge 4s": 0.009, "Ge 4p": 0.11}}, "ground_state": {"method": "r²SCAN", "program": "our DFT code", "energy_above_hull_meV_per_atom": 0, "magnetic_order": "none"}, "notes_on_the_results": {"notes": ["Within 1.5 eV of the Fermi level the density of states, per eV and atom and averaged over about 0.1 eV, is highest (0.73) at −1.05 eV. It stays above half of that from −1.38 to +0.33 eV. Within 1.5 eV of the Fermi level it is lowest (0.15) at +0.65 eV."]}, "run_times": {"this_property": ["Our DFT code, r²SCAN single point with density of states (18 atoms, 180 k-points, 900-point k-mesh for the density of states): 86 s on 16 vCPUs (AMD EPYC)."]}}